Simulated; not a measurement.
{"formula": "YMn9Si2", "space_group": "I4_1/amd", "property": "Bader charges", "method": {"name": "r²SCAN, with Bader's analysis of the density", "program": "our DFT code", "known_error": "In our tests on over 100 crystals, our DFT code's and VASP's mean charges of an element differed by 0.01 e in the median, and by about 0.3 e at most, in perchlorates, where our DFT code's match a calculation with all the electrons."}, "notes": ["Sites are numbered by element in the order of the structure's list, and are given only where an element's atoms differ by 0.05 e or more.", "A range is over the atoms of one site, which the magnetic order or its distortion makes unlike.", "A Bader charge is not an oxidation state: in a salt it's usually smaller, and in an alloy it also counts how the atoms share the space.", "Our own script averages the atoms' charges, and gives any maximum of the density on a bond between two like atoms of a non-metal or metalloid to those atoms.", "Electrons between the atoms, as in an electride, count as an atom's unless the density has a maximum there.", "The remaining notes are on the crystal's structure and ground state.", "r²SCAN can give a metal moments that are too large, or that the real one lacks, and can choose the wrong order.", "r²SCAN's large moments on Mn made several metals' volumes over 5% too large in our tests."], "caution": "The crystal's structure or ground state is in some doubt; see the notes after the results.", "structure": {"origin_choice": 2, "cell": {"a": 10.456, "c": 6.579}, "sites": [["Y", "4a", 0, 0.75, 0.125], ["Mn", "4b", 0, 0.25, 0.375], ["Mn", "32i", 0.122, 0.0458, 0.1804], ["Si", "8d", 0, 0, 0.5]], "relaxed_in": "r²SCAN", "starting_structure": "a guess, made by putting other elements into a known structure and scaling its cell"}, "values": {"mean_charges_e": {"Y": 1.69, "Mn": 0.03, "Si": -1.0}, "charges_of_unlike_sites_e": {"Mn1": 0.38, "Mn2": {"from": -0.04, "to": 0.02}}, "mean_basin_volumes_Å3": {"Y": 15.9, "Mn": 14.3, "Si": 17.6}}, "ground_state": {"method": "r²SCAN", "program": "our DFT code", "energy_above_hull_meV_per_atom": 40, "magnetic_order": "ferrimagnetic", "kind_of_order_is_decided_in_this_method": false}, "notes_on_the_results": {"notes": ["The remaining notes are on the crystal's structure and ground state.", "The magnetic order is undecided, since the lowest states are too close to rank with confidence.", "In its magnetic order, a distortion strains the crystal by up to 0.6% and shifts atoms by up to 0.02 Å, which is averaged out in the structure that is given."]}, "run_times": {"this_property": ["Our DFT code, r²SCAN single point with Bader charges (24 atoms, 256 k-points, spin-polarised): 2.6 min on 16 vCPUs (Intel Xeon)."]}}